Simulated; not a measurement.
{"formula": "Ba7Ga10", "space_group": "R-3m", "property": "plasma frequency and Fermi velocity", "method": {"name": "r²SCAN", "program": "The DFT code and BoltzTraP2 26.3.1", "known_error": "In our tests on 28 metals, its plasma frequencies missed the measured ones by 13% in the median and were mostly too high, most of all in the magnets Fe and FeSn, at 1.7 and 2.6 times the measured."}, "notes": ["BoltzTraP2 interpolated the bands from 130 irreducible k-points. The sums over the Fermi surface are at 300 K, without spin–orbit coupling. The plasma frequency is Drude's, unscreened. All electrons are taken to have one mean free path λ, which isn't calculated. Correlations that make electrons heavier are left out.", "These are the figures of the magnetic order that is given, and can change much with that order."], "caution": "The crystal's structure or ground state is in some doubt; see the notes after the results.", "values": {"plasma_frequency_eV": 2.17, "rms_fermi_velocity_1e5_m_per_s": 3.73, "resistivity_times_mean_free_path_1e-16_ohm_m2": 45.5, "lowest_plasma_frequency_eV": 1.38, "highest_plasma_frequency_eV": 2.47, "resistivity_times_mean_free_path_along_best_axis_1e-16_ohm_m2": 35.8, "resistivity_times_mean_free_path_along_worst_axis_1e-16_ohm_m2": 99.3, "spin_polarisation_of_current_percent": 20}, "structure": {"cell": {"a": 5.985, "c": 47.748}, "sites": [["Ba", "3a", 0, 0, 0], ["Ba", "6c", 0, 0, 0.14], ["Ba", "6c", 0, 0, 0.3706], ["Ba", "6c", 0, 0, 0.4462], ["Ga", "6c", 0, 0, 0.2182], ["Ga", "6c", 0, 0, 0.2982], ["Ga", "18h", 0.1526, 0.8474, 0.9254]], "relaxed_in": "r²SCAN", "starting_structure": "a guess, made by putting other elements into another crystal's structure, and relaxing or resizing it with learned potentials"}, "ground_state": {"method": "r²SCAN", "program": "dft", "energy_above_hull_meV_per_atom": 36, "magnetic_order": "ferromagnetic"}, "notes_on_the_results": {"notes": ["The plasma frequency is 2.47 eV in the ab plane and 1.38 along c, with a root mean square of 2.17.", "The resistivity times λ is 35.8 × 10⁻¹⁶ Ω m² in the ab plane and 99.3 along c, with a harmonic mean of 45.5.", "The mean plasma frequency is 1.68 eV for the majority spin and 1.37 eV for the minority spin, which add in squares. In these sums the two spins have 0.19 and 0.18 states per eV and atom, with root-mean-square velocities of 4.04 and 3.38 × 10⁵ m/s. With one relaxation time, the current's spin polarisation is 20%, in favour of the majority spin.", "The remaining notes are on the crystal's structure and ground state.", "DFT often gives a metal weak moments that the real one lacks, so this one's may not be real."]}, "run_times": {"this_property": ["r²SCAN single point with band energies, 5 runs (17 atoms, 242 k-points, spin-polarised): from 44 s (bands at 21 k-points) to 2.5 min (bands at 320 k-points) on 16 vCPUs (AMD EPYC), summing to 7.5 min.", "BoltzTraP2, band interpolation and Boltzmann transport, 3 runs (17 atoms): from 5 s (14 bands, 21 irreducible k-points) to 6 s (15 bands, 130 irreducible k-points) on 4 vCPUs (AMD EPYC), summing to 17 s.", "Together these used 2.0 vCPU-hours."]}}